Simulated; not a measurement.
{"series": "Core-level shifts of N in bixbyite Y₂O₃", "what_changes": "its site, its partner and the charge", "about": "These values are gathered from the members' own records, and the series may have further members that aren't given here. A pair of members is compared in the methods that have both. The methods disagree on it if two put it in opposite orders, each by more than any stated margin, and it's otherwise too close to tell if one is within that margin. Signs are counted likewise. A percentage is null where the mean size is within the margin. Agreement between methods doesn't show that they're right.", "quantities": [{"quantity": "its N 1s shift, against the line of N_O(-1) in the same crystal, in eV", "methods_and_checks": ["Each is a ΔSCF shift in VASP, with a whole core hole, on r²SCAN's structure in a cell of 160 sites, and is positive for a higher binding energy. A small v is a vacancy. This method missed its lab check: r²SCAN's shifts of hosts' atoms were a mean 56% off those measured for the same bonds at surfaces, at interfaces and in films, mostly too large at charged defects and too small at neutral ones, and its shifts of guests were 89% off. That of Si–H in silicon had the wrong sign, and no metal's line was checked."], "members": [{"member": "Al_Y–N_O(+3)", "note": "The N has 2 O at 1.48 to 1.51 Å, 1 Al at 1.91 Å and 2 Y at 2.65 to 2.88 Å. The site of Y that holds Al is of kind 2 of 2, which has 6 O at 2.25 to 2.33 Å in the perfect crystal.", "r²SCAN": 7.55, "HSE06": 7.72, "PBEsol": 7.16}, {"member": "Al_Y–N_O(-1)", "note": "The N has 1 Al at 1.91 Å and 3 Y at 2.32 to 2.38 Å. The site of Y that holds Al is of kind 2 of 2, which has 6 O at 2.25 to 2.33 Å in the perfect crystal.", "r²SCAN": 0.34, "HSE06": 0.36, "PBEsol": 0.29}, {"member": "F_O–N_O(0)", "note": "The N has 4 Y at 2.20 to 2.27 Å.", "r²SCAN": 0.4, "HSE06": 0.42, "PBEsol": 0.38}, {"member": "Ge_Y–N_O(-2)", "note": "The N has 1 Ge at 1.86 Å and 3 Y at 2.28 to 2.36 Å. The site of Y that holds Ge is of kind 1 of 2, which has 6 O at 2.28 Å in the perfect crystal.", "r²SCAN": 0.64, "HSE06": 0.65, "PBEsol": 0.54}, {"member": "Ge_Y–N_O(0)", "note": "The N has 1 Ge at 1.83 Å and 3 Y at 2.39 to 2.45 Å. The site of Y that holds Ge is of kind 2 of 2, which has 6 O at 2.25 to 2.33 Å in the perfect crystal.", "r²SCAN": 1.55, "HSE06": 1.59, "PBEsol": 1.43}, {"member": "Hf_Y–N_O(0)", "note": "The N has 1 Hf at 2.03 Å and 3 Y at 2.27 to 2.35 Å. The site of Y that holds Hf is of kind 2 of 2, which has 6 O at 2.25 to 2.33 Å in the perfect crystal.", "r²SCAN": 0.75, "HSE06": 0.78, "PBEsol": 0.7}, {"member": "N_O–H_i(0)", "note": "The N has 1 H at 1.03 Å, 4 Y at 2.31 to 2.39 Å and 1 O at 2.96 Å.", "r²SCAN": 2.13, "HSE06": 2.16, "PBEsol": 1.92}, {"member": "N_O–Si_Y(+2)", "note": "The N has 1 O at 1.60 Å, 1 Si at 1.74 Å and 2 Y at 2.41 to 3.05 Å. The site of Y that holds Si is of kind 2 of 2, which has 6 O at 2.25 to 2.33 Å in the perfect crystal.", "r²SCAN": 4.4, "HSE06": 4.52, "PBEsol": 4.1}, {"member": "N_O–Si_Y(-2)", "note": "The N has 1 Si at 1.72 Å and 3 Y at 2.33 to 2.40 Å. The empty site of Y is of kind 2 of 2, which has 6 O at 2.25 to 2.33 Å in the perfect crystal.", "r²SCAN": 0.55, "HSE06": 0.55, "PBEsol": 0.49}, {"member": "N_O–Si_Y(0)", "note": "The N has 1 Si at 1.74 Å and 3 Y at 2.43 to 2.48 Å. The site of Y that holds Si is of kind 2 of 2, which has 6 O at 2.25 to 2.33 Å in the perfect crystal.", "r²SCAN": 1.17, "HSE06": 1.2, "PBEsol": 1.05}, {"member": "N_O–v_O(+1)", "note": "The N has 4 Y at 2.17 to 2.47 Å.", "r²SCAN": 0.88, "HSE06": 0.89, "PBEsol": 0.82}, {"member": "N_O–v_O(-1)", "note": "The N has 4 Y at 2.22 to 2.31 Å.", "r²SCAN": 0.03, "HSE06": 0.03, "PBEsol": 0.05}], "agreement": {"margin": 0.1, "all methods": {"on_each_member's_sign": {"agree": 11, "disagree": 0, "too_close_to_tell": 1}, "on_each_pair's_order": {"agree": 64, "disagree": 0, "too_close_to_tell": 2}}, "HSE06 against r²SCAN": {"on_each_member's_sign": {"agree": 11, "disagree": 0, "too_close_to_tell": 1}, "on_each_pair's_order": {"agree": 64, "disagree": 0, "too_close_to_tell": 2}, "mean_difference": 0.04, "mean_absolute_difference_as_percent_of_the_mean_size": 2.4, "mean_absolute_difference_in_changes_between_members_as_percent_of_their_mean_size": 2.4}, "PBEsol against r²SCAN": {"on_each_member's_sign": {"agree": 11, "disagree": 0, "too_close_to_tell": 1}, "on_each_pair's_order": {"agree": 64, "disagree": 0, "too_close_to_tell": 2}, "mean_difference": -0.122, "mean_absolute_difference_as_percent_of_the_mean_size": 7.4, "mean_absolute_difference_in_changes_between_members_as_percent_of_their_mean_size": 6.3}}}]}